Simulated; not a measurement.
{"formula": "Y2Ni7Zn3", "space_group": "P2/m", "property": "Bader charges", "method": {"name": "r²SCAN, with Bader's analysis of the density", "program": "our DFT code", "known_error": "In our tests on over 100 crystals, our DFT code's and VASP's mean charges of an element differed by 0.01 e in the median, and by about 0.3 e at most, in perchlorates, where our DFT code's match a calculation with all the electrons."}, "notes": ["Sites are numbered by element in the order of the structure's list, and are given only where an element's atoms differ by 0.05 e or more.", "A Bader charge is not an oxidation state: in a salt it's usually smaller, and in an alloy it also counts how the atoms share the space.", "Our own script averages the atoms' charges, and gives any maximum of the density on a bond between two like atoms of a non-metal or metalloid to those atoms.", "Electrons between the atoms, as in an electride, count as an atom's unless the density has a maximum there."], "values": {"mean_charges_e": {"Y": 1.71, "Ni": -0.46, "Zn": -0.07}, "charges_of_unlike_sites_e": {"Ni1": -0.43, "Ni2": -0.42, "Ni3": -0.45, "Ni4": -0.49, "Ni5": -0.46}, "mean_basin_volumes_Å3": {"Y": 14.7, "Ni": 13.9, "Zn": 13.9}}, "structure": {"cell": {"a": 4.915, "b": 3.992, "c": 8.575, "beta": 90.85}, "sites": [["Y", "2m", 0.251, 0, 0.2422], ["Ni", "1b", 0, 0.5, 0], ["Ni", "1e", 0.5, 0.5, 0], ["Ni", "1f", 0, 0.5, 0.5], ["Ni", "2m", 0.2404, 0, 0.578], ["Ni", "2m", 0.2494, 0, 0.9218], ["Zn", "1h", 0.5, 0.5, 0.5], ["Zn", "2n", 0.241, 0.5, 0.7543]], "relaxed_in": "r²SCAN", "starting_structure": "a guess, made by putting other elements into another crystal's structure, and relaxing or resizing it with learned potentials"}, "ground_state": {"method": "r²SCAN", "program": "our DFT code", "energy_above_hull_meV_per_atom": 0, "magnetic_order": "none"}, "run_times": {"this_property": ["Our DFT code, r²SCAN single point with Bader charges (12 atoms, 504 k-points): 31 s on 16 vCPUs (AMD EPYC)."]}}